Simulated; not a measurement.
{"material": "Fddd RuAl₂(001) on Fm-3m Li₂Se(110)", "family": "junctions of semiconductors and insulators", "design": {"substrate": "Li2Se", "film": "RuAl2", "fit": 1}, "method": "One abrupt interface between two stoichiometric slabs in vacuum, at 0 K, with the film strained to the substrate. Indices are on the axes of each space group's standard setting. Each crystal was relaxed beforehand in r²SCAN+rVV10 in VASP. The learned potential PET-MAD ranked its faces and endings, and with D3 chose the arrangement, and but for magnetic metals and some other magnets set the film's thinning and inner displacements and each slab's far face, which DFT holds as they are. r²SCAN+rVV10 in our DFT code (PAW, 480 eV, dipole correction) relaxed up to 6 Å on each side of the interface, and the same atoms of each slab alone, for up to three pairs of endings. The values are those of the pair with the highest work of separation less the cost of its two cuts, which is the potential's less what the bare slabs gain in DFT. Band edges are those of the unstrained bulk crystals in HSE06, plus any spin–orbit shift from r²SCAN in VASP, lined up by the atoms' potentials in each slab's middle, and followed to the interface along any field there.", "check_against_measurements": {"summary": "The valence offsets were compared with published measurements on 103 pairs, whatever face was measured, and the conduction offsets on 40, many of them derived from measured gaps. They were 0.91 and 0.93 eV off (root mean square). Half of the valence offsets were within 0.38 eV, but 19 missed by over 1 eV, and the worst by 3.9 eV. Sorted afterwards, those with a face that is said to be made neutral by a partly filled plane, or with a warning of a field, did no better than predicting no change, and those with a gap of over 6 eV were about 1.2 eV off. The work and the dipole are unchecked. About a fifth of the library was added after this comparison: most of its magnets, ordered alloys and semimetals, every crystal of over 24 atoms, and those with Pr, Nd or a noble gas.", "properties": {"valence offset": {"bar": "missed, with a mean error in a change of 0.92 eV, against a bar of 0.35 and 1.76 for predicting no change", "least_change_taken_as_resolved": "0.95 eV"}, "conduction offset": {"bar": "missed, with a mean error in a change of 0.70 eV, against a bar of 0.35 and 1.42 for predicting no change", "least_change_taken_as_resolved": "0.95 eV"}}}, "known_limit": "Our DFT code often warns that a k-mesh, which is shifted off Γ, lacks the crystal's symmetry. For 107 bulk crystals with that warning, the HSE06 gaps were within 0.1 eV of VASP's. Its effect on the slabs is untested.", "warnings": ["Nothing tests how far the two crystals would react in time, or whether this interface could be grown. Other faces, endings or oxygen contents can give very different values."], "caution": "Some of these results are doubtful; see the notes after them.", "substrate": {"formula": "Li2Se", "space_group": "Fm-3m", "lattice_lengths_A": [5.954, 5.954, 5.954], "face": "(110)", "cells_in_the_ending": 1, "outer_planes_before_relaxing": "Li₂Se, Li₂Se at 2.1 Å", "on_the_relaxed_bare_face": "each element's outermost atom lies at a depth of 0.0 Å for Se and 0.1 Å for Li", "hse06_gap_eV": 3.68, "r2scan_rvv10_gap_without_spin_orbit_coupling_eV": 3.4, "spin_orbit_coupling_included": true, "bare_ionisation_energy_eV": 5.78, "bare_electron_affinity_eV": 2.1}, "film": {"formula": "RuAl2", "space_group": "Fddd", "lattice_lengths_A": [4.699, 7.963, 8.772], "face": "(001)", "cells_in_the_ending": 1, "outer_planes_before_relaxing": "RuAl₂, RuAl₂ at 2.2 Å", "on_the_relaxed_bare_face": "each element's outermost atom lies at a depth of 0.0 Å for Al and 0.1 Å for Ru", "note": "The lattice lengths are the unstrained crystal's, and the bare levels the strained film's.", "hse06_gap_eV": 0.59, "r2scan_rvv10_gap_without_spin_orbit_coupling_eV": 0.18, "spin_orbit_coupling_included": true, "bare_ionisation_energy_eV": 4.38, "bare_electron_affinity_eV": 3.78}, "fit": "5 cells of RuAl₂(001) on 4 of Li₂Se(110), with [3-10] along [1-10], in 100.3 Å² and 273 atoms; the film is strained by +4.6% and +2.4% in the plane and −1.4% along its normal", "values": {"valence_offset_eV": 2.65, "conduction_offset_eV": -0.44, "work_of_separation_J_per_m2": 0.95, "shortest_distance_across_A": 2.59, "interface_dipole_eV": 1.24, "alignment": "straddling (type I), with the lower conduction edge in RuAl₂ and the higher valence edge in RuAl₂"}, "standard_errors": {}, "definitions": {"valence_offset_eV": "The film's valence edge less the substrate's.", "conduction_offset_eV": "The film's conduction edge less the substrate's.", "work_of_separation_J_per_m2": "The energy to part the interface into two relaxed slabs, with the film still strained.", "shortest_distance_across_A": "The shortest distance between an atom of the substrate and one of the film.", "interface_dipole_eV": "How far joining raises the film's levels against the substrate's, from where a common vacuum level puts them."}, "search": ["the learned potential PET-MAD, with D3's dispersion, relaxed 32 placings, and has a work of separation of 1.05 J/m² for this one", "Li₂Se ends, before relaxing and in one cell of its face, in Li₂Se, Li₂Se at 2.1 Å", "RuAl₂ ends, before relaxing and in one cell of its face, in RuAl₂, RuAl₂ at 2.2 Å"], "other_endings": [], "bonding": "shortest distance across 2.59 Å (Al–Se, the film's atom first); contacts within 1.17 times their covalent radii and 0.7 Å of both atoms' shortest: Al–Se 2.0 per nm² at 2.59–2.60 Å, Al–Li 10.0 per nm² at 2.70–2.91 Å, Ru–Se 4.0 per nm² at 2.72–2.95 Å, Ru–Li 6.0 per nm² at 2.76–2.95 Å", "structure": {"cell_A": [[-8.42, 0.0, 0.0], [-4.21, -11.908, 0.0], [0.0, 0.0, 56.0]], "symbols": "Li Li Se Li Li Se Li Li Se Li Li Se Li Li Se Li Li Se Li Li Se Li Li Se Li Li Se Li Li Se Li Li Se Li Li Se Li Li Se Li Li Se Li Li Se Li Li Se Li Li Se Li Li Se Li Li Se Li Li Se Li Li Se Li Li Se Li Li Se Li Li Se Li Li Se Li Li Se Li Li Se Li Li Se Li Li Se Li Li Se Li Li Se Li Li Se Li Li Se Li Li Se Li Li Se Li Li Se Ru Al Al Ru Al Al Ru Al Al Ru Al Al Ru Al Al Ru Al Al Ru Al Al Ru Al Al Ru Al Al Ru Al Al Ru Al Al Ru Al Al Ru Al Al Ru Al Al Ru Al Al Ru Al Al Ru Al Al Ru Al Al Ru Al Al Ru Al Al Ru Al Al Ru Al Al Ru Al Al Ru Al Al Ru Al Al Ru Al Al Ru Al Al Ru Al Al Ru Al Al Ru Al Al Ru Al Al Ru Al Al Ru Al Al Ru Al Al Ru Al Al Ru Al Al Ru Al Al Ru Al Al Ru Al Al Ru Al Al Ru Al Al Ru Al Al Ru Al Al Ru Al Al Ru Al Al Ru Al Al Ru Al Al Ru Al Al Ru Al Al Ru Al Al Ru Al Al Ru Al Al Ru Al Al Ru Al Al Ru Al Al", "substrate_atoms": 108, "positions_from_the_learned_potential_A": [[-6.31, -4.63, 7.69], [-6.31, -1.32, 7.69], [-8.42, -5.95, 7.59], [-8.42, -1.47, 9.67], [-8.42, -4.49, 9.67], [-6.31, -2.98, 9.63], [-6.31, -4.47, 11.77], [-6.31, -1.48, 11.77], [-8.42, -5.95, 11.78], [-8.42, -1.49, 13.86], [-8.42, -4.47, 13.86], [-6.32, -2.98, 13.86], [-6.32, -4.47, 15.97], [-6.32, -1.49, 15.97], [-8.42, -5.95, 15.97], [-8.42, -1.49, 18.07], [-8.42, -4.47, 18.07], [-6.32, -2.98, 18.07], [-6.32, -4.49, 20.11], [-6.32, -1.46, 20.11], [-8.42, -5.99, 20.19], [-8.42, -1.58, 22.15], [-8.42, -4.44, 22.17], [-6.32, -2.97, 22.17], [-6.48, -4.45, 24.19], [-6.23, -1.62, 24.33], [-8.45, -5.96, 24.33], [-2.1, -4.63, 7.69], [-2.1, -1.32, 7.69], [-4.21, -5.95, 7.59], [-4.21, -1.47, 9.67], [-4.21, -4.49, 9.67], [-2.1, -2.98, 9.63], [-2.1, -4.47, 11.77], [-2.1, -1.48, 11.77], [-4.21, -5.95, 11.78], [-4.21, -1.49, 13.86], [-4.21, -4.47, 13.86], [-2.1, -2.98, 13.86], [-2.1, -4.47, 15.97], [-2.1, -1.49, 15.97], [-4.21, -5.95, 15.97], [-4.21, -1.49, 18.07], [-4.21, -4.47, 18.07], [-2.1, -2.98, 18.07], [-2.11, -4.49, 20.11], [-2.11, -1.46, 20.11], [-4.22, -5.97, 20.18], [-4.22, -1.51, 22.17], [-4.21, -4.36, 22.14], [-2.1, -2.98, 22.17], [-2.01, -4.34, 24.32], [-2.27, -1.52, 24.2], [-4.15, -5.55, 24.38], [-6.31, -10.59, 7.69], [-6.31, -7.28, 7.69], [-4.21, -0.0, 7.59], [-8.42, -7.42, 9.67], [-8.42, -10.44, 9.67], [-6.31, -8.93, 9.63], [-6.31, -10.42, 11.77], [-6.31, -7.44, 11.77], [-4.21, -0.0, 11.78], [-8.42, -7.44, 13.86], [-8.42, -10.42, 13.86], [-6.32, -8.93, 13.86], [-6.32, -10.42, 15.97], [-6.32, -7.44, 15.97], [-4.21, 0.0, 15.97], [-8.42, -7.44, 18.07], [-8.42, -10.42, 18.07], [-6.32, -8.93, 18.07], [-6.32, -10.4, 20.17], [-6.32, -7.46, 20.16], [-8.42, -11.87, 20.19], [-8.44, -7.49, 22.27], [-8.44, -10.37, 22.28], [-6.28, -8.93, 22.39], [-6.31, -10.55, 24.42], [-6.31, -7.31, 24.41], [-8.46, -11.9, 24.34], [-10.52, -10.59, 7.69], [-10.52, -7.28, 7.69], [-8.42, -0.0, 7.59], [-4.21, -7.42, 9.67], [-4.21, -10.44, 9.67], [-10.52, -8.93, 9.63], [-10.52, -10.42, 11.77], [-10.52, -7.44, 11.77], [-8.42, -0.0, 11.78], [-4.21, -7.44, 13.86], [-4.21, -10.42, 13.86], [-10.53, -8.93, 13.86], [-10.53, -10.42, 15.97], [-10.53, -7.44, 15.97], [0.0, 0.0, 15.97], [-4.21, -7.44, 18.07], [-4.21, -10.42, 18.07], [-10.53, -8.93, 18.07], [-10.53, -10.41, 20.14], [-10.53, -7.45, 20.14], [-4.22, -11.9, 20.18], [-4.21, -7.44, 22.21], [-4.21, -10.44, 22.23], [-10.57, -8.93, 22.27], [-10.77, -10.32, 24.4], [-10.74, -7.52, 24.38], [-8.37, -0.39, 24.38], [-9.6, -10.11, 48.24], [-3.97, -0.62, 48.41], [-6.81, -0.54, 48.41], [-7.49, -8.91, 46.13], [-8.85, -11.26, 46.2], [-6.13, -1.81, 46.2], [-7.49, -11.3, 44.01], [-10.33, -11.34, 44.04], [-4.65, -1.72, 44.03], [-5.39, -0.58, 41.88], [-6.75, -2.91, 41.87], [-8.23, -10.15, 41.87], [-9.59, -10.11, 39.71], [-4.02, -0.63, 39.72], [-6.75, -0.53, 39.71], [-7.49, -8.91, 37.55], [-8.85, -11.25, 37.54], [-6.12, -1.82, 37.54], [-7.49, -11.3, 35.38], [-10.33, -11.34, 35.39], [-4.65, -1.72, 35.39], [-5.39, -0.58, 33.22], [-6.75, -2.91, 33.22], [-8.23, -10.15, 33.22], [-9.6, -10.1, 31.08], [-4.01, -0.65, 31.09], [-6.74, -0.54, 31.06], [-7.47, -8.91, 28.94], [-8.78, -11.24, 28.96], [-6.08, -1.79, 28.85], [-7.52, -11.3, 26.8], [-10.3, -11.29, 26.88], [-4.57, -1.81, 26.65], [-1.18, -0.58, 48.24], [-8.18, -3.0, 48.41], [-2.6, -2.92, 48.41], [-11.7, -11.3, 46.13], [-8.85, -1.73, 46.2], [-1.92, -4.19, 46.2], [-7.49, -1.77, 44.01], [-1.91, -1.82, 44.04], [-8.86, -4.1, 44.03], [-1.18, -2.96, 41.88], [-2.54, -5.29, 41.87], [-8.23, -0.63, 41.87], [-1.17, -0.58, 39.71], [-8.23, -3.01, 39.72], [-2.54, -2.91, 39.71], [-11.7, -11.3, 37.55], [-8.85, -1.72, 37.54], [-1.91, -4.2, 37.54], [-7.49, -1.77, 35.38], [-1.91, -1.82, 35.39], [-8.86, -4.11, 35.39], [-1.18, -2.96, 33.22], [-2.54, -5.29, 33.22], [-8.23, -0.63, 33.22], [-1.18, -0.58, 31.08], [-8.22, -3.01, 31.09], [-2.53, -2.93, 31.06], [-11.73, -11.31, 28.94], [-8.8, -1.72, 28.94], [-1.88, -4.21, 28.85], [-7.5, -1.78, 26.76], [-1.89, -1.83, 26.85], [-8.79, -4.12, 26.66], [-5.39, -2.96, 48.24], [-3.97, -5.39, 48.41], [-6.81, -5.3, 48.41], [-3.28, -1.77, 46.13], [-4.64, -4.11, 46.2], [-6.13, -6.57, 46.2], [-3.28, -4.15, 44.01], [-6.12, -4.2, 44.04], [-4.65, -6.49, 44.03], [-5.39, -5.34, 41.88], [-6.75, -7.68, 41.87], [-4.02, -3.01, 41.87], [-5.38, -2.96, 39.71], [-4.02, -5.39, 39.72], [-6.75, -5.3, 39.71], [-3.28, -1.77, 37.55], [-4.64, -4.1, 37.54], [-6.12, -6.58, 37.54], [-3.28, -4.15, 35.38], [-6.12, -4.2, 35.39], [-4.65, -6.49, 35.39], [-5.39, -5.34, 33.22], [-6.75, -7.68, 33.22], [-4.02, -3.01, 33.22], [-5.39, -2.95, 31.08], [-4.02, -5.39, 31.09], [-6.75, -5.31, 31.06], [-3.3, -1.78, 28.93], [-4.6, -4.1, 28.93], [-6.05, -6.55, 28.85], [-3.29, -4.14, 26.76], [-6.11, -4.11, 26.84], [-4.58, -6.69, 26.63], [-9.6, -5.35, 48.24], [-8.18, -7.77, 48.41], [-11.02, -7.68, 48.41], [-7.49, -4.15, 46.13], [-8.85, -6.49, 46.2], [-10.34, -8.95, 46.2], [-7.49, -6.53, 44.01], [-10.33, -6.58, 44.04], [-8.86, -8.87, 44.03], [-9.6, -7.72, 41.88], [-10.96, -10.06, 41.87], [-8.23, -5.39, 41.87], [-9.59, -5.34, 39.71], [-8.23, -7.77, 39.72], [-10.96, -7.68, 39.71], [-7.49, -4.15, 37.55], [-8.85, -6.49, 37.54], [-10.33, -8.96, 37.54], [-7.49, -6.53, 35.38], [-10.33, -6.58, 35.39], [-8.86, -8.87, 35.39], [-9.6, -7.72, 33.22], [-10.96, -10.06, 33.22], [-8.23, -5.39, 33.22], [-9.6, -5.34, 31.07], [-8.22, -7.79, 31.09], [-10.96, -7.66, 31.07], [-7.5, -4.12, 28.93], [-8.78, -6.47, 28.95], [-10.29, -8.96, 28.92], [-7.52, -6.53, 26.8], [-10.29, -6.58, 26.88], [-8.86, -8.93, 26.7], [-5.39, -7.73, 48.24], [-3.97, -10.15, 48.41], [-6.81, -10.06, 48.41], [-3.28, -6.53, 46.13], [-4.64, -8.87, 46.2], [-6.13, -11.33, 46.2], [-3.28, -8.91, 44.01], [-6.12, -8.96, 44.04], [-4.65, -11.25, 44.03], [-5.39, -10.11, 41.88], [-2.54, -0.53, 41.87], [-4.02, -7.77, 41.87], [-5.38, -7.73, 39.71], [-4.02, -10.15, 39.72], [-6.75, -10.06, 39.71], [-3.28, -6.53, 37.55], [-4.64, -8.87, 37.54], [-6.12, -11.34, 37.54], [-3.28, -8.92, 35.38], [-6.12, -8.96, 35.39], [-4.65, -11.25, 35.39], [-5.39, -10.11, 33.22], [-2.54, -0.53, 33.22], [-4.02, -7.77, 33.22], [-5.39, -7.72, 31.08], [-4.01, -10.15, 31.08], [-6.74, -10.08, 31.06], [-3.31, -6.51, 28.94], [-4.64, -8.87, 28.91], [-6.06, -11.35, 28.85], [-3.19, -8.92, 26.87], [-6.16, -8.92, 26.74], [-4.58, -11.15, 26.64]], "relaxed_positions_A": [[-6.31, -4.63, 7.69], [-6.31, -1.32, 7.69], [-8.42, -5.95, 7.59], [-8.42, -1.47, 9.67], [-8.42, -4.49, 9.67], [-6.31, -2.98, 9.63], [-6.31, -4.47, 11.77], [-6.31, -1.48, 11.77], [-8.42, -5.95, 11.78], [-8.42, -1.49, 13.86], [-8.42, -4.47, 13.86], [-6.32, -2.98, 13.86], [-6.32, -4.47, 15.97], [-6.32, -1.49, 15.97], [-8.42, -5.95, 15.97], [-8.42, -1.49, 18.07], [-8.42, -4.47, 18.07], [-6.32, -2.98, 18.07], [-6.32, -4.49, 20.14], [-6.31, -1.47, 20.14], [-8.42, -5.98, 20.18], [-8.41, -1.58, 22.19], [-8.42, -4.47, 22.22], [-6.31, -2.97, 22.19], [-6.48, -4.45, 24.24], [-6.2, -1.58, 24.36], [-8.44, -6.0, 24.32], [-2.1, -4.63, 7.69], [-2.1, -1.32, 7.69], [-4.21, -5.95, 7.59], [-4.21, -1.47, 9.67], [-4.21, -4.49, 9.67], [-2.1, -2.98, 9.63], [-2.1, -4.47, 11.77], [-2.1, -1.48, 11.77], [-4.21, -5.95, 11.78], [-4.21, -1.49, 13.86], [-4.21, -4.47, 13.86], [-2.1, -2.98, 13.86], [-2.1, -4.47, 15.97], [-2.1, -1.49, 15.97], [-4.21, -5.95, 15.97], [-4.21, -1.49, 18.07], [-4.21, -4.47, 18.07], [-2.1, -2.98, 18.07], [-2.1, -4.49, 20.14], [-2.11, -1.47, 20.14], [-4.21, -5.96, 20.17], [-4.21, -1.48, 22.22], [-4.2, -4.36, 22.19], [-2.1, -2.98, 22.19], [-1.99, -4.37, 24.35], [-2.27, -1.52, 24.24], [-4.16, -5.59, 24.39], [-6.31, -10.59, 7.69], [-6.31, -7.28, 7.69], [-4.21, -0.0, 7.59], [-8.42, -7.42, 9.67], [-8.42, -10.44, 9.67], [-6.31, -8.93, 9.63], [-6.31, -10.42, 11.77], [-6.31, -7.44, 11.77], [-4.21, -0.0, 11.78], [-8.42, -7.44, 13.86], [-8.42, -10.42, 13.86], [-6.32, -8.93, 13.86], [-6.32, -10.42, 15.97], [-6.32, -7.44, 15.97], [-4.21, 0.0, 15.97], [-8.42, -7.44, 18.07], [-8.42, -10.42, 18.07], [-6.32, -8.93, 18.07], [-6.31, -10.4, 20.2], [-6.31, -7.46, 20.19], [-8.42, -11.88, 20.18], [-8.42, -7.5, 22.29], [-8.42, -10.37, 22.3], [-6.27, -8.93, 22.36], [-6.28, -10.53, 24.42], [-6.28, -7.32, 24.42], [-8.43, -11.87, 24.33], [-10.52, -10.59, 7.69], [-10.52, -7.28, 7.69], [-8.42, -0.0, 7.59], [-4.21, -7.42, 9.67], [-4.21, -10.44, 9.67], [-10.52, -8.93, 9.63], [-10.52, -10.42, 11.77], [-10.52, -7.44, 11.77], [-8.42, -0.0, 11.78], [-4.21, -7.44, 13.86], [-4.21, -10.42, 13.86], [-10.53, -8.93, 13.86], [-10.53, -10.42, 15.97], [-10.53, -7.44, 15.97], [0.0, 0.0, 15.97], [-4.21, -7.44, 18.07], [-4.21, -10.42, 18.07], [-10.53, -8.93, 18.07], [-10.53, -10.41, 20.17], [-10.53, -7.45, 20.17], [-4.21, -11.9, 20.18], [-4.2, -7.4, 22.28], [-4.2, -10.46, 22.28], [-10.56, -8.93, 22.27], [-10.74, -10.32, 24.42], [-10.73, -7.52, 24.41], [-8.37, -0.37, 24.4], [-9.6, -10.11, 48.28], [-3.98, -0.62, 48.46], [-6.82, -0.54, 48.46], [-7.5, -8.91, 46.18], [-8.86, -11.26, 46.25], [-6.13, -1.81, 46.25], [-7.5, -11.3, 44.06], [-10.34, -11.34, 44.08], [-4.66, -1.72, 44.08], [-5.39, -0.58, 41.92], [-6.76, -2.91, 41.92], [-8.23, -10.15, 41.92], [-9.6, -10.11, 39.76], [-4.02, -0.63, 39.76], [-6.76, -0.53, 39.76], [-7.5, -8.91, 37.6], [-8.86, -11.25, 37.59], [-6.13, -1.82, 37.59], [-7.5, -11.3, 35.43], [-10.34, -11.34, 35.44], [-4.65, -1.72, 35.44], [-5.39, -0.58, 33.27], [-6.76, -2.91, 33.27], [-8.23, -10.15, 33.27], [-9.6, -10.1, 31.11], [-4.02, -0.65, 31.14], [-6.76, -0.55, 31.11], [-7.48, -8.91, 28.96], [-8.79, -11.25, 28.99], [-6.08, -1.78, 28.92], [-7.51, -11.28, 26.82], [-10.3, -11.31, 26.91], [-4.6, -1.79, 26.72], [-1.18, -0.58, 48.28], [-8.19, -3.0, 48.46], [-2.61, -2.92, 48.46], [-11.71, -11.3, 46.18], [-8.86, -1.73, 46.25], [-1.92, -4.19, 46.25], [-7.5, -1.77, 44.06], [-1.92, -1.82, 44.08], [-8.87, -4.1, 44.08], [-1.18, -2.96, 41.92], [-2.54, -5.29, 41.92], [-8.23, -0.63, 41.92], [-1.18, -0.58, 39.76], [-8.23, -3.01, 39.76], [-2.55, -2.91, 39.76], [-11.71, -11.3, 37.6], [-8.86, -1.72, 37.59], [-1.92, -4.2, 37.59], [-7.5, -1.77, 35.43], [-1.92, -1.82, 35.44], [-8.86, -4.1, 35.44], [-1.18, -2.96, 33.27], [-2.54, -5.29, 33.27], [-8.23, -0.63, 33.27], [-1.19, -0.58, 31.11], [-8.23, -3.0, 31.14], [-2.54, -2.94, 31.11], [-11.73, -11.3, 28.97], [-8.81, -1.72, 28.97], [-1.89, -4.21, 28.91], [-7.49, -1.79, 26.79], [-1.91, -1.85, 26.89], [-8.81, -4.12, 26.72], [-5.39, -2.96, 48.28], [-3.98, -5.38, 48.46], [-6.82, -5.3, 48.46], [-3.29, -1.77, 46.18], [-4.65, -4.11, 46.25], [-6.13, -6.57, 46.25], [-3.29, -4.15, 44.06], [-6.13, -4.2, 44.08], [-4.66, -6.49, 44.08], [-5.39, -5.34, 41.92], [-6.76, -7.68, 41.92], [-4.02, -3.01, 41.92], [-5.39, -2.96, 39.76], [-4.02, -5.39, 39.76], [-6.76, -5.3, 39.76], [-3.29, -1.77, 37.6], [-4.65, -4.1, 37.59], [-6.13, -6.58, 37.59], [-3.29, -4.15, 35.43], [-6.13, -4.2, 35.44], [-4.65, -6.49, 35.44], [-5.39, -5.34, 33.27], [-6.76, -7.68, 33.27], [-4.02, -3.01, 33.27], [-5.4, -2.96, 31.11], [-4.03, -5.39, 31.13], [-6.76, -5.31, 31.11], [-3.31, -1.78, 28.97], [-4.61, -4.1, 28.97], [-6.05, -6.55, 28.91], [-3.29, -4.13, 26.79], [-6.12, -4.13, 26.89], [-4.59, -6.69, 26.69], [-9.6, -5.34, 48.28], [-8.19, -7.77, 48.46], [-11.03, -7.68, 48.46], [-7.5, -4.15, 46.18], [-8.86, -6.49, 46.25], [-10.34, -8.95, 46.25], [-7.5, -6.53, 44.06], [-10.34, -6.58, 44.08], [-8.87, -8.87, 44.08], [-9.6, -7.72, 41.92], [-10.97, -10.06, 41.92], [-8.23, -5.39, 41.92], [-9.6, -5.34, 39.76], [-8.23, -7.77, 39.76], [-10.97, -7.68, 39.76], [-7.5, -4.15, 37.6], [-8.86, -6.49, 37.59], [-10.34, -8.96, 37.59], [-7.5, -6.53, 35.43], [-10.34, -6.58, 35.44], [-8.86, -8.87, 35.44], [-9.6, -7.72, 33.27], [-10.97, -10.06, 33.27], [-8.23, -5.39, 33.27], [-9.6, -5.34, 31.11], [-8.23, -7.79, 31.13], [-10.97, -7.67, 31.12], [-7.52, -4.12, 28.97], [-8.78, -6.48, 28.99], [-10.29, -8.95, 28.96], [-7.51, -6.53, 26.82], [-10.3, -6.56, 26.91], [-8.86, -8.91, 26.74], [-5.39, -7.73, 48.28], [-3.98, -10.15, 48.46], [-6.82, -10.06, 48.46], [-3.29, -6.53, 46.18], [-4.65, -8.87, 46.25], [-6.13, -11.33, 46.25], [-3.29, -8.91, 44.06], [-6.13, -8.96, 44.08], [-4.66, -11.25, 44.08], [-5.39, -10.1, 41.92], [-2.54, -0.53, 41.92], [-4.02, -7.77, 41.92], [-5.39, -7.72, 39.76], [-4.02, -10.15, 39.76], [-6.76, -10.06, 39.76], [-3.29, -6.53, 37.6], [-4.65, -8.87, 37.59], [-6.13, -11.34, 37.59], [-3.29, -8.92, 35.43], [-6.13, -8.96, 35.44], [-4.65, -11.25, 35.44], [-5.39, -10.1, 33.27], [-2.54, -0.53, 33.27], [-4.02, -7.77, 33.27], [-5.39, -7.72, 31.11], [-4.02, -10.14, 31.12], [-6.75, -10.08, 31.1], [-3.32, -6.51, 28.97], [-4.63, -8.87, 28.93], [-6.06, -11.35, 28.9], [-3.15, -8.92, 26.87], [-6.18, -8.93, 26.77], [-4.58, -11.13, 26.7]], "largest_force_eV_per_A": 0.032}, "notes_on_the_results": {"warnings": ["Alone, the slab of RuAl₂ has states deep in its gap, as a face that isn't fully reconstructed does. Its bare levels, the dipole and the work may therefore be far from a real surface's, and so may the line-up where the crystals hardly bond.", "The joined cell has next to no gap in r²SCAN, so the offsets depend on how the states there are filled."]}, "run_times": ["structure search with the learned potential PET-MAD and D3 (273 atoms): 217 s on 16 vCPUs (Intel Xeon).", "r²SCAN+rVV10 potentials and edges of a bulk crystal in our DFT code, 2 runs (3 to 6 atoms): 6 to 9 s each on 16 vCPUs (AMD EPYC).", "HSE06 band edges of a bulk crystal in our DFT code, 2 runs (3 to 6 atoms): 5 to 12 s each on 16 vCPUs (AMD EPYC, Intel Xeon).", "r²SCAN+rVV10 relaxation of a slab in our DFT code, 3 runs (108 to 273 atoms): 44 to 652 s each on 16 vCPUs (AMD EPYC, Intel Xeon).", "r²SCAN+rVV10 single point of a slab in our DFT code, 3 runs (108 to 273 atoms): 66 to 643 s each on 16 vCPUs (AMD EPYC, Intel Xeon)."]}